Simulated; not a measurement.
{"formula": "Na4Ca2SnAs4", "space_group": "Cc", "property": "orbital make-up of the electronic states", "method": {"name": "r²SCAN+rVV10, with Löwdin's projections of the states", "program": "our DFT code", "known_error": "In our tests on 61 crystals, our DFT code and VASP agreed within 0.05 eV on a centre and 1 point on a share nine times in ten, but another choice of orbitals often changes a share by 10 to 60% of itself, and typically moves a centre by 0.1 eV, or by 0.3 for an early metal's d and 0.7 for a metal's p."}, "notes": ["Our DFT code projects the states on free atoms' orbitals, made orthogonal by Löwdin's method, and our own script averages over energy, so counts and shares are approximate.", "A shell's centre is the mean energy of the middle 80% of its filled states, over all its element's atoms, and its marks are the means around their 10% and 90% points. Its count includes its share of the bonds, so a formally empty shell has one too.", "Energies are from the valence-band top, and states are counted down to −17 eV. A shell may have gaps between its marks, so its centre is a mean and needn't be a level. Weight in a distant band can pull a mark far out, and the centre too.", "The shares of the highest filled and the lowest empty state are means over any states that are degenerate with them. Those within 0.3 eV can differ, since a flatter band nearby can outweigh that state.", "The rest of the states lies in shells that aren't named, such as most elements' outer s, or in no orbital, as between the atoms. At the lowest empty state it is so large that the named shells are a poor description. Most metals' empty p shells aren't projected on, so their neighbours' counts and shares take in part of that weight.", "The empty d shell of Ca is projected on for the shares, and not for the counts.", "The d shell of Ca is wide enough to take in part of the neighbours' states, so its weight in the filled states can be too high.", "These states are calculated without spin–orbit coupling, which would split Sn 5p."], "caution": "The crystal's structure or ground state is in some doubt; see the notes after the results.", "values": {"filled_shells": {"Sn 5s": {"electrons_per_atom": 1.2, "centre_eV": -8.2, "lower_mark_eV": -11.3, "upper_mark_eV": -6.1}, "Sn 5p": {"electrons_per_atom": 2.5, "centre_eV": null, "lower_mark_eV": null, "upper_mark_eV": -2.2}, "As 4s": {"electrons_per_atom": 1.7, "centre_eV": -9.82, "lower_mark_eV": -11.1, "upper_mark_eV": -6.3}, "As 4p": {"electrons_per_atom": 4.5, "centre_eV": -1.57, "lower_mark_eV": -3.6, "upper_mark_eV": -0.5}}, "shares_within_0.3_eV_of_the_valence_band_top_percent": {"As 4p": 91, "Ca 3d": 5, "the rest": 4}, "shares_within_0.3_eV_of_the_conduction_band_bottom_percent": {"As 4p": 27, "Sn 5s": 13, "Ca 3d": 9, "As 4s": 8, "Sn 5p": 4, "the rest": 38}, "shares_of_the_highest_filled_state_percent": {"As 4p": 94, "Ca 3d": 3, "the rest": 3}, "shares_of_the_lowest_empty_state_percent": {"As 4p": 22, "Sn 5s": 13, "As 4s": 12, "Ca 3d": 7, "Sn 5p": 3, "the rest": 42}}, "structure": {"cell": {"a": 9.566, "b": 16.593, "c": 7.23, "beta": 92.47}, "sites": [["Na", "4a", 0, 0.0738, 0], ["Na", "4a", 0.0719, 0.4227, 0.5554], ["Na", "4a", 0.0807, 0.2314, 0.6978], ["Na", "4a", 0.2911, 0.3535, 0.0254], ["Ca", "4a", 0.2808, 0.0253, 0.6995], ["Ca", "4a", 0.4959, 0.2366, 0.707], ["Sn", "4a", 0.2927, 0.1668, 0.3204], ["As", "4a", 0.0053, 0.4119, 0.961], ["As", "4a", 0.0666, 0.0907, 0.4116], ["As", "4a", 0.2809, 0.313, 0.4342], ["As", "4a", 0.2899, 0.1627, 0.9594]], "relaxed_in": "r²SCAN+rVV10", "starting_structure": "a guess, made by putting other elements into another crystal's structure, and relaxing or resizing it with learned potentials"}, "ground_state": {"method": "r²SCAN+rVV10", "program": "our DFT code", "energy_above_hull_meV_per_atom": 0, "magnetic_order": "none"}, "notes_on_the_results": {"notes": ["Part of Sn 5p lies far down, among the s bands, which pull its lower mark down to −9.9 eV, and can pull its centre too, which comes out at −4.57 eV, so neither is given as a value.", "The remaining notes are on the crystal's structure and ground state.", "At its size, the gap in r²SCAN+rVV10 is typically 20 to 40% too narrow, by our tests, and can be under half the real one."]}, "run_times": {"this_property": ["Our DFT code, r²SCAN+rVV10 single point with density of states, 2 runs (22 atoms, 4×4×4 k-mesh, 392-point k-mesh for the density of states): 4.5 to 4.8 min each on 16 vCPUs (Intel Xeon).", "Of these, the runs added for the analysis of the shells (methods run: r²SCAN+rVV10) used 78 vCPU-minutes.", "Of these, the runs added for the analysis of the band edges (methods run: r²SCAN+rVV10) used 73 vCPU-minutes.", "A calculation may also rest on runs that weren't added for it."]}}